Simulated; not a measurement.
{"reaction": "Rh(CH2CHCH2)3 + SiH4 → Rh(CH2CHCH2)2(SiH3) + CH3CHCH2", "what": "Silylation in the gas: the SiH3 of SiH4 takes the place of CH2CHCH2 on Rh, and that leaves with its H.", "abbreviations": {"CH2CHCH2": "allyl"}, "about": "One reaction of two uncharged molecules in the gas. The first is a precursor for atomic layer or chemical vapour deposition, a fragment of one or the product of its earlier exchanges, and the other a co-reactant, etchant, by-product or radical that it may meet. Such reactions run where doses overlap, and are only analogues of those on a surface. The reaction was listed by rule, so the same pair may react faster in another way, and its molecules may never have been made. Each is taken as a monomer, though some, such as BH3 and many of Al's, dimerise. Formulas show which atoms are joined, and no multiple bonds.", "method": {"program": "PySCF 2.15.1, in Gaussian basis sets with density fitting. Elements beyond Kr have scalar-relativistic core potentials, and lighter ones no relativity.", "search": "The learned potential OrbMol-v2 searched each molecule's shapes, conformers and spins. It sought the path from random guesses with the bonds half made, and by drawing the free molecules together, and followed each saddle down on both sides. Isomers of one complex are taken to interconvert freely.", "structures": "The lowest few forms of each molecule and the lowest path's saddles were relaxed in ωB97X-D3(BJ), in def2-TZVP with def2-SVP on C and H. So were that path's intermediates, and the reactants' complex and the deepest one where the potential binds them by over 34 kJ/mol, in one whole spin. That functional also gave the harmonic vibrations (by finite differences), the dipoles, the Mayer bond orders and the Hirshfeld charges, whose free atoms are spherical, spin-restricted Hartree–Fock ones.", "energies": "Single points on those structures in def2-TZVPD, with no counterpoise correction. ωB97M-V is the main method, and each molecule has the spin that is lowest in it. Open shells are unrestricted, and so is a singlet saddle, pair's complex or molecule with a partly filled d shell, where ωB97X-D3(BJ) finds that lower. Those states were tested for stability only in that functional, from which the others start. The d⁰ molecules of Cr, Ru and Os were tested too, unless a doubt says otherwise, but are taken as open shells only where all four functionals prefer that by 8 kJ/mol or more, since exact exchange favours it. Other singlet molecules are restricted and untested. r²SCAN has no exact exchange, and usually puts barriers too low. Spin–orbit coupling is left out, but for the levels of free O, OH and halogen atoms, which are from separate first-order PBE0 runs in our DFT code.", "thermal_terms": "Ideal gases at 1 bar, of rigid rotors with unscaled harmonic vibrations, each in one conformer. The entropy of modes under about 100 cm⁻¹ is damped by Grimme's formula. All the methods share these terms.", "rates": "Transition-state theory from the free reactants over each saddle, with Eckart's tunnelling. That is in series with their meeting, as hard spheres 5 Å across, and with the products' parting, by detailed balance with such a meeting (or for a single product, with its falling apart at kT/h). They're forward rates, in the limit of high pressure, with any complex in a steady state. An error of 10 kJ/mol changes one eightfold at 300 °C. The shared entropies' error can be tenfold too, and isn't in the spread."}, "known_errors": ["Against measurements on small molecules, ωB97M-V missed three of our five marks. Its reaction enthalpies are off by 7 kJ/mol on average (8%) in 27 cases with no transition metal, which passed, and by 20 (24%) in 14 with one, which missed. Its 16 rates of abstraction are off threefold on average, which passed. Its 12 other rates are off twentyfold, and their changes between like cases by 106%, which missed. The worst are its only two of transition metals: Ti(NMe2)4 with NH3 is ten million times too slow, for no known reason, and Fe(CO)4 with H2, which changes spin, 20,000 times too fast. Its 20 activation energies are off by 7 kJ/mol (42%), which missed. In that order CCSD(T), which lacks that Ti case, is off by 6%, 16%, elevenfold, eightfold and 21%. Four more cases have no calculated rate. Nearly all the rates are of silanes and germanes, and none is of Mo, W, Ru, Rh or Ir, nor of an exchange between centres, a silylation, an addition to an oxo or a transfer of O.", "In 47 random cases with a rate, most of them small, a separate search from other random starts gave one over ten times higher in 1 (2%), by 300,000 times, and over ten times lower in 2.", "DFT refines only the potential's lowest saddle for a stage, unless that fails. "], "molecules": {"Rh(CH2CHCH2)3": {"spin": "singlet", "reacting_bonds": ["Rh–C 2.13 Å, order 0.49; summed over that group's 3 donor atoms, 1.77"], "charges_e": ["Rh +0.39"], "dipole_D": 0.42, "symmetry_number": 1}, "SiH4": {"spin": "singlet", "reacting_bonds": ["H–Si 1.48 Å, order 0.96"], "dipole_D": 0.0, "symmetry_number": 12}, "Rh(CH2CHCH2)2(SiH3)": {"spin": "singlet", "reacting_bonds": ["Rh–Si 2.28 Å, order 0.89"], "charges_e": ["Rh +0.23"], "dipole_D": 2.02, "symmetry_number": 1}, "CH3CHCH2": {"spin": "singlet", "reacting_bonds": ["H–C 1.10 Å, order 0.96"], "dipole_D": 0.39, "symmetry_number": 1}}, "reaction_enthalpy_at_298_K_kJ_mol": {"ωB97M-V": -53.3, "PW6B95-D3(BJ)": -57.1, "PBE0-D3(BJ)": -55.7, "r²SCAN-D4": -41.7, "range": "15.4 kJ/mol, 30% of their mean size", "signs": "agree"}, "of_which_zero_point_kJ_mol": 6.7, "reaction_entropy_at_298_K_J_mol_K": 41.8, "ωB97M-V_reaction_free_energy_at_1_bar_kJ_mol": {"100 °C": -68.9, "200 °C": -72.9, "300 °C": -76.8, "400 °C": -80.7}, "paths": [{"whole_spin": "singlet", "tries": 216, "path": "The lowest found. A lower one may exist.", "stages": [{"imaginary_mode_cm-1": "736i", "enthalpy_over_the_free_reactants_at_298_K_kJ_mol": {"ωB97M-V": 53.9, "PW6B95-D3(BJ)": 57.0, "PBE0-D3(BJ)": 46.3, "r²SCAN-D4": 50.8, "range": "10.7 kJ/mol, 21% of their mean size", "signs": "agree"}, "of_which_zero_point_kJ_mol": 5.2, "entropy_at_298_K_J_mol_K": -146.7, "parting": ["Rh–C 2.19 Å, order 0.57; summed over that group's 3 donor atoms, 1.51", "H–Si 2.21 Å, order 0.18"], "forming": ["Rh–Si 2.33 Å, order 0.77", "H–C 1.75 Å, order 0.28"], "other_bonds_between_the_two": ["Rh–H 1.58 Å, order 0.53"], "charge_on_the_first_reactants_atoms_e": 0.11, "structure_Å": "Rh 0.00 0.00 0.00; C -0.42 0.76 3.91; H 0.19 -0.06 4.29; H -0.49 1.66 4.53; C -1.07 0.67 2.74; H -1.68 1.52 2.42; C -1.04 -0.49 1.80; H -2.07 -0.84 1.63; H -0.52 -1.34 2.26; C 0.81 -2.03 -0.05; H 0.37 -2.58 0.78; H 0.90 -2.61 -0.97; C 1.88 -1.10 0.21; H 2.57 -0.88 -0.61; C 1.88 -0.26 1.32; H 2.64 0.53 1.38; H 1.40 -0.53 2.26; C -0.13 2.15 -0.03; H 0.19 2.67 0.88; H -1.07 2.51 -0.44; C 0.90 1.73 -0.93; H 1.95 1.84 -0.62; C 0.62 0.89 -2.01; H -0.33 0.95 -2.54; H 1.45 0.45 -2.57; Si -2.25 0.21 -0.54; H -3.03 -1.06 -0.58; H -0.62 -1.26 -0.73; H -2.98 1.10 0.40; H -2.43 0.83 -1.89"}], "lowest_complexes_found": [{"what": "the products' complex", "enthalpy_over_the_free_reactants_at_298_K_kJ_mol": {"ωB97M-V": -81.7, "PW6B95-D3(BJ)": -78.6, "PBE0-D3(BJ)": -87.4, "r²SCAN-D4": -77.5, "range": "9.9 kJ/mol, 12% of their mean size", "signs": "agree"}, "entropy_at_298_K_J_mol_K": -148.9, "parting": ["Rh–C 2.20 Å, order 0.59; summed over that group's 3 donor atoms, 1.11", "H–Si 2.84 Å, order 0.00"], "forming": ["Rh–Si 2.33 Å, order 0.82", "H–C 1.10 Å, order 0.96"], "other_bonds_between_the_two": ["C–Si 2.77 Å, order 0.15"], "charge_on_the_first_reactants_atoms_e": 0.14}]}], "rates": {"°C": [100, 200, 300, 400], "log10_rate_constant_cm3_per_molecule_and_s": {"ωB97M-V": [-21.5, -19.8, -18.7, -17.8], "PW6B95-D3(BJ)": [-21.9, -20.1, -18.9, -18.1], "PBE0-D3(BJ)": [-20.4, -19.0, -18.0, -17.2], "r²SCAN-D4": [-21.1, -19.5, -18.4, -17.6], "range": [1.5, 1.1, 0.9, 0.9]}, "ωB97M-V_log10_chance_per_collision": [-12.1, -10.5, -9.4, -8.6], "ωB97M-V_limited_at_300_°C_by": "a saddle", "ωB97M-V_tunnelling_factor_at_the_highest_saddle": [1.4, 1.3, 1.2, 1.1]}, "doubts": ["Some of these results are doubtful; see the notes after them."], "notes_on_the_results": {"doubts": ["On the potential the singlet saddle's descent towards the products stops in a strained form, about 47 kJ/mol over them. The way between the two wasn't sought, so the barrier may be higher.", "On the potential the singlet saddle's descent towards the reactants stops in a strained form, about 39 kJ/mol over them. The way between the two wasn't sought, so the barrier may be higher."]}, "run_times": ["search over shapes, conformers and spins, with the learned potential OrbMol-v2 (25 atoms): 241 s on 16 vCPUs (AMD EPYC).", "ωB97X-D3(BJ) relaxations and vibrations, and single points in four functionals, in PySCF, 2 runs (21 to 25 atoms): 1,849 to 2,402 s each on 8 vCPUs (AMD EPYC).", "search over shapes, conformers and spins, with the learned potential OrbMol-v2, 3 runs (5 to 21 atoms): 13 to 121 s each on 4 vCPUs (AMD EPYC, Intel Xeon).", "ωB97X-D3(BJ) relaxations and vibrations, and single points in four functionals, in PySCF, 2 runs (5 to 9 atoms): 24 to 117 s each on 4 vCPUs (AMD EPYC).", "search for a reaction's path, with the learned potential OrbMol-v2, 2 runs (30 atoms): 1,063 to 1,171 s each on 16 vCPUs (Intel Xeon).", "ωB97X-D3(BJ) saddle search and vibrations, and single points in four functionals, in PySCF (30 atoms): 2,525 s on 16 vCPUs (AMD EPYC).", "ωB97X-D3(BJ) relaxation of a complex, its vibrations, and single points in four functionals, in PySCF (30 atoms): 2,008 s on 16 vCPUs (AMD EPYC)."]}